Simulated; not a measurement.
{"formula": "BaPdGa4", "space_group": "Pmma", "property": "orbital make-up of the electronic states", "method": {"name": "r²SCAN, with Löwdin's projections of the states", "program": "our DFT code", "known_error": "In our tests on 61 crystals, our DFT code and VASP agreed within 0.05 eV on a centre and 1 point on a share nine times in ten, but another choice of orbitals often changes a share by 10 to 60% of itself, and typically moves a centre by 0.1 eV, or by 0.3 for an early metal's d and 0.7 for a metal's p."}, "notes": ["Our DFT code projects the states on free atoms' orbitals, made orthogonal by Löwdin's method, and our own script averages over energy, so counts and shares are approximate.", "A shell's centre is the mean energy of the middle 80% of its filled states, over all its element's atoms, and its marks are the means around their 10% and 90% points. Its count includes its share of the bonds, so a formally empty shell has one too.", "Energies are from the Fermi level, and states are counted down to −12 eV, or −17 for Ba 5p, Ga 4s and Ga 4p. A shell may have gaps between its marks, so its centre is a mean and needn't be a level. Weight in a distant band can pull a mark far out, and the centre too.", "Densities of states are of both spins, and are converged to about 5%, except beside narrow peaks and in dips. Those at the Fermi level are averaged over about 0.1 eV, so beside a steep edge they take in its tail.", "The rest of the states lies in shells that aren't named, such as most elements' outer s, or in no orbital, as between the atoms. Most metals' empty p shells aren't projected on, so their neighbours' counts and shares take in part of that weight.", "The empty d shell of Ba is projected on for the shares, and not for the counts.", "The d shell of Ba is wide enough to take in part of the neighbours' states, so its weight at the Fermi level can be too high.", "These states are calculated without spin–orbit coupling, which would split Ba 5p."], "values": {"filled_shells": {"Ba 5p": {"electrons_per_atom": 5.9, "centre_eV": -13.9, "lower_mark_eV": -14.1, "upper_mark_eV": -13.1}, "Pd 4d": {"electrons_per_atom": 9.2, "centre_eV": -4.14, "lower_mark_eV": -5.8, "upper_mark_eV": -2.4}, "Ga 4s": {"electrons_per_atom": 1.2, "centre_eV": -6.0, "lower_mark_eV": -9.5, "upper_mark_eV": -1.8}, "Ga 4p": {"electrons_per_atom": 2.1, "centre_eV": -3.32, "lower_mark_eV": -8.7, "upper_mark_eV": -0.6}}, "states_at_the_fermi_level_per_eV_per_atom": 0.29, "mean_states_per_eV_per_atom_in_ranges_from_the_fermi_level": {"−1.5 to 0 eV": 0.41, "−0.3 to 0 eV": 0.29, "0 to 0.3 eV": 0.3, "0 to 1.5 eV": 0.35}, "shares_at_the_fermi_level_percent": {"Ga 4p": 55, "Ga 4s": 17, "Ba 5d": 15, "Pd 4d": 9, "the rest": 4}, "states_at_the_fermi_level_per_eV_per_atom_of_its_element": {"Ba 5d": 0.27, "Pd 4d": 0.16, "Ga 4s": 0.073, "Ga 4p": 0.24}}, "structure": {"cell": {"a": 7.889, "b": 4.145, "c": 7.958}, "sites": [["Ba", "2e", 0.25, 0, 0.4016], ["Pd", "2e", 0.25, 0, 0.8282], ["Ga", "2a", 0, 0, 0], ["Ga", "2f", 0.25, 0.5, 0.063], ["Ga", "4j", 0.0615, 0.5, 0.7415]], "relaxed_in": "r²SCAN", "starting_structure": "a guess, made by putting other elements into a known structure and scaling its cell"}, "ground_state": {"method": "r²SCAN", "program": "our DFT code", "energy_above_hull_meV_per_atom": 96, "magnetic_order": "none"}, "notes_on_the_results": {"notes": ["Within 1.5 eV of the Fermi level the density of states, per eV and atom and averaged over about 0.1 eV, is highest (0.62) at the upper end of that range. Within 1.5 eV of the Fermi level it is lowest (0.28) at +0.70 eV."]}, "run_times": {"this_property": ["Our DFT code, r²SCAN single point with density of states, 2 runs (12 atoms, 225 k-points, 1,296-point k-mesh for the density of states): 24 to 29 s each on 16 vCPUs (AMD EPYC).", "Of these, the runs added for the analysis of the shells (methods run: r²SCAN) used 6.4 vCPU-minutes.", "Of these, the runs added for the analysis of the Fermi level (methods run: r²SCAN) used 7.7 vCPU-minutes.", "A calculation may also rest on runs that weren't added for it."]}}